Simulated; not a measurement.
{"formula": "AlNb3(AsO4)6", "space_group": "R3", "property": "infrared spectrum", "method": {"name": "r²SCAN, from the harmonic vibrations at Γ and the Born charges", "program": "dft", "known_error": "In our tests of r²SCAN on 200 measured infrared and Raman lines of 41 crystals, half of the frequencies were within 1.6% and nine in ten within 7%, soft ones worst, but no intensity was compared with a measurement."}, "notes": ["By symmetry, the optical modes are 33A + 33E, seen in both Raman and infrared spectra.", "Only a few kinds of bond are examined in naming a mode's motion, so it may also stretch others.", "The lines are at their harmonic, transverse frequencies. Stability away from Γ wasn't calculated. Intensities are areas, averaged over directions and for a mole of the formula as it's written. A relative one has the largest as 100. Brackets give the direction of the field that is absorbed. Only the main shares of the kinetic energy are given.", "The remaining notes are on the crystal's structure and ground state.", "In a wide-gap oxide of Ti, V, Nb, Ta, Mo or W, the gap in r²SCAN is typically 0 to 15% below the measured edge of absorption, by our tests."], "values": {"infrared_active_lines": 66, "strongest_line_cm-1": 758, "its_intensity_km_per_mol": 9373, "total_intensity_km_per_mol": 43709, "highest_polar_longitudinal_frequency_cm-1": 1050, "lines": [{"frequency_cm-1": 53, "symmetry": "E (⊥ c)", "relative_intensity": 0, "raman_active": true, "kinetic_energy": "O 80%, As 18%", "motion": "turns AsO₄ groups"}, {"frequency_cm-1": 96, "symmetry": "E (⊥ c)", "relative_intensity": 0, "raman_active": true, "kinetic_energy": "O 72%, As 24%"}, {"frequency_cm-1": 105, "symmetry": "A (∥ c)", "relative_intensity": 0, "raman_active": true, "kinetic_energy": "O 50%, As 36%"}, {"frequency_cm-1": 115, "symmetry": "E (⊥ c)", "relative_intensity": 0, "raman_active": true, "kinetic_energy": "O 64%, As 25%"}, {"frequency_cm-1": 119, "symmetry": "A (∥ c)", "relative_intensity": 0, "raman_active": true, "kinetic_energy": "O 45%, Nb 37%, As 16%"}, {"frequency_cm-1": 122, "symmetry": "E (⊥ c)", "relative_intensity": 0, "raman_active": true, "kinetic_energy": "Nb 44%, As 39%, O 16%"}, {"frequency_cm-1": 122, "symmetry": "A (∥ c)", "relative_intensity": 0, "raman_active": true, "kinetic_energy": "O 48%, As 41%", "motion": "shifts AsO₄ groups"}, {"frequency_cm-1": 132, "symmetry": "A (∥ c)", "relative_intensity": 0, "raman_active": true, "kinetic_energy": "O 83%", "motion": "turns AsO₄ groups"}, {"frequency_cm-1": 135, "symmetry": "A (∥ c)", "relative_intensity": 1, "raman_active": true, "kinetic_energy": "As 47%, O 41%", "motion": "shifts AsO₄ groups"}, {"frequency_cm-1": 140, "symmetry": "E (⊥ c)", "relative_intensity": 3, "raman_active": true, "kinetic_energy": "O 41%, As 33%, Nb 24%"}, {"frequency_cm-1": 147, "symmetry": "A (∥ c)", "relative_intensity": 0, "raman_active": true, "kinetic_energy": "O 72%, As 18%"}, {"frequency_cm-1": 152, "symmetry": "E (⊥ c)", "relative_intensity": 1, "raman_active": true, "kinetic_energy": "O 50%, As 40%", "motion": "shifts AsO₄ groups"}, {"frequency_cm-1": 188, "symmetry": "E (⊥ c)", "relative_intensity": 0, "raman_active": true, "kinetic_energy": "O 68%, As 19%"}, {"frequency_cm-1": 200, "symmetry": "A (∥ c)", "relative_intensity": 0, "raman_active": true, "kinetic_energy": "O 69%, As 26%"}, {"frequency_cm-1": 214, "symmetry": "A (∥ c)", "relative_intensity": 3, "raman_active": true, "kinetic_energy": "O 85%", "motion": "turns AsO₄ groups"}, {"frequency_cm-1": 220, "symmetry": "E (⊥ c)", "relative_intensity": 0, "raman_active": true, "kinetic_energy": "O 86%"}, {"frequency_cm-1": 224, "symmetry": "A (∥ c)", "relative_intensity": 14, "raman_active": true, "kinetic_energy": "O 63%, Nb 31%"}, {"frequency_cm-1": 231, "symmetry": "A (∥ c)", "relative_intensity": 5, "raman_active": true, "kinetic_energy": "O 78%, As 20%"}, {"frequency_cm-1": 231, "symmetry": "E (⊥ c)", "relative_intensity": 1, "raman_active": true, "kinetic_energy": "O 63%, As 24%"}, {"frequency_cm-1": 243, "symmetry": "E (⊥ c)", "relative_intensity": 20, "raman_active": true, "kinetic_energy": "O 78%, Nb 15%"}, {"frequency_cm-1": 253, "symmetry": "E (⊥ c)", "relative_intensity": 3, "raman_active": true, "kinetic_energy": "O 71%, As 16%"}, {"frequency_cm-1": 266, "symmetry": "E (⊥ c)", "relative_intensity": 7, "raman_active": true, "kinetic_energy": "O 88%"}, {"frequency_cm-1": 268, "symmetry": "A (∥ c)", "relative_intensity": 1, "raman_active": true, "kinetic_energy": "O 54%, Nb 30%"}, {"frequency_cm-1": 279, "symmetry": "A (∥ c)", "relative_intensity": 2, "raman_active": true, "kinetic_energy": "O 83%"}, {"frequency_cm-1": 283, "symmetry": "E (⊥ c)", "relative_intensity": 22, "raman_active": true, "kinetic_energy": "O 76%"}, {"frequency_cm-1": 295, "symmetry": "A (∥ c)", "relative_intensity": 0, "raman_active": true, "kinetic_energy": "O 69%, As 17%"}, {"frequency_cm-1": 296, "symmetry": "E (⊥ c)", "relative_intensity": 10, "raman_active": true, "kinetic_energy": "O 85%"}, {"frequency_cm-1": 300, "symmetry": "A (∥ c)", "relative_intensity": 8, "raman_active": true, "kinetic_energy": "O 83%"}, {"frequency_cm-1": 312, "symmetry": "E (⊥ c)", "relative_intensity": 5, "raman_active": true, "kinetic_energy": "O 70%"}, {"frequency_cm-1": 318, "symmetry": "A (∥ c)", "relative_intensity": 2, "raman_active": true, "kinetic_energy": "O 73%, Al 22%"}, {"frequency_cm-1": 326, "symmetry": "E (⊥ c)", "relative_intensity": 7, "raman_active": true, "kinetic_energy": "O 73%"}, {"frequency_cm-1": 348, "symmetry": "E (⊥ c)", "relative_intensity": 3, "raman_active": true, "kinetic_energy": "O 77%", "motion": "bends AsO₄ groups"}, {"frequency_cm-1": 354, "symmetry": "A (∥ c)", "relative_intensity": 0, "raman_active": true, "kinetic_energy": "O 85%", "motion": "bends AsO₄ groups"}, {"frequency_cm-1": 360, "symmetry": "E (⊥ c)", "relative_intensity": 2, "raman_active": true, "kinetic_energy": "O 64%, As 26%", "motion": "bends AsO₄ groups"}, {"frequency_cm-1": 380, "symmetry": "E (⊥ c)", "relative_intensity": 6, "raman_active": true, "kinetic_energy": "O 87%", "motion": "bends AsO₄ groups"}, {"frequency_cm-1": 381, "symmetry": "A (∥ c)", "relative_intensity": 0, "raman_active": true, "kinetic_energy": "O 54%, As 35%", "motion": "bends AsO₄ groups"}, {"frequency_cm-1": 388, "symmetry": "A (∥ c)", "relative_intensity": 0, "raman_active": true, "kinetic_energy": "O 55%, As 31%"}, {"frequency_cm-1": 389, "symmetry": "E (⊥ c)", "relative_intensity": 0, "raman_active": true, "kinetic_energy": "O 66%, As 28%", "motion": "bends AsO₄ groups"}, {"frequency_cm-1": 403, "symmetry": "A (∥ c)", "relative_intensity": 6, "raman_active": true, "kinetic_energy": "O 91%", "motion": "bends AsO₄ groups"}, {"frequency_cm-1": 405, "symmetry": "E (⊥ c)", "relative_intensity": 4, "raman_active": true, "kinetic_energy": "O 77%", "motion": "bends AsO₄ groups"}, {"frequency_cm-1": 415, "symmetry": "A (∥ c)", "relative_intensity": 3, "raman_active": true, "kinetic_energy": "O 69%, As 17%"}, {"frequency_cm-1": 427, "symmetry": "A (∥ c)", "relative_intensity": 0, "raman_active": true, "kinetic_energy": "O 83%", "motion": "bends AsO₄ groups"}, {"frequency_cm-1": 432, "symmetry": "E (⊥ c)", "relative_intensity": 16, "raman_active": true, "kinetic_energy": "O 39%, As 31%, Nb 21%"}, {"frequency_cm-1": 445, "symmetry": "A (∥ c)", "relative_intensity": 7, "raman_active": true, "kinetic_energy": "O 49%, Nb 19%, As 18%"}, {"frequency_cm-1": 457, "symmetry": "E (⊥ c)", "relative_intensity": 0, "raman_active": true, "kinetic_energy": "O 47%, As 25%, Nb 17%", "motion": "bends AsO₄ groups"}, {"frequency_cm-1": 462, "symmetry": "A (∥ c)", "relative_intensity": 5, "raman_active": true, "kinetic_energy": "O 69%, As 29%", "motion": "bends AsO₄ groups"}, {"frequency_cm-1": 469, "symmetry": "A (∥ c)", "relative_intensity": 1, "raman_active": true, "kinetic_energy": "O 41%, Al 24%, As 21%"}, {"frequency_cm-1": 485, "symmetry": "E (⊥ c)", "relative_intensity": 0, "raman_active": true, "kinetic_energy": "O 56%, As 24%", "motion": "bends AsO₄ groups"}, {"frequency_cm-1": 518, "symmetry": "E (⊥ c)", "relative_intensity": 5, "raman_active": true, "kinetic_energy": "O 55%, As 20%, Al 18%", "motion": "bends AsO₄ groups"}, {"frequency_cm-1": 526, "symmetry": "A (∥ c)", "relative_intensity": 0, "raman_active": true, "kinetic_energy": "O 57%, As 21%", "motion": "bends AsO₄ groups"}, {"frequency_cm-1": 756, "symmetry": "A (∥ c)", "relative_intensity": 67, "raman_active": true, "kinetic_energy": "O 87%", "motion": "stretches As–O antisymmetrically"}, {"frequency_cm-1": 758, "symmetry": "E (⊥ c)", "relative_intensity": 100, "raman_active": true, "kinetic_energy": "O 88%", "motion": "stretches As–O antisymmetrically"}, {"frequency_cm-1": 776, "symmetry": "E (⊥ c)", "relative_intensity": 55, "raman_active": true, "kinetic_energy": "O 89%", "motion": "stretches As–O antisymmetrically"}, {"frequency_cm-1": 785, "symmetry": "A (∥ c)", "relative_intensity": 2, "raman_active": true, "kinetic_energy": "O 88%", "motion": "stretches As–O antisymmetrically"}, {"frequency_cm-1": 795, "symmetry": "E (⊥ c)", "relative_intensity": 0, "raman_active": true, "kinetic_energy": "O 90%", "motion": "stretches As–O antisymmetrically"}, {"frequency_cm-1": 815, "symmetry": "E (⊥ c)", "relative_intensity": 11, "raman_active": true, "kinetic_energy": "O 89%", "motion": "stretches As–O antisymmetrically"}, {"frequency_cm-1": 892, "symmetry": "E (⊥ c)", "relative_intensity": 2, "raman_active": true, "kinetic_energy": "O 83%, As 17%", "motion": "stretches As–O antisymmetrically"}, {"frequency_cm-1": 913, "symmetry": "A (∥ c)", "relative_intensity": 18, "raman_active": true, "kinetic_energy": "O 83%, As 17%", "motion": "stretches As–O antisymmetrically"}, {"frequency_cm-1": 919, "symmetry": "E (⊥ c)", "relative_intensity": 28, "raman_active": true, "kinetic_energy": "O 84%, As 15%", "motion": "stretches As–O antisymmetrically"}, {"frequency_cm-1": 959, "symmetry": "E (⊥ c)", "relative_intensity": 0, "raman_active": true, "kinetic_energy": "O 98%", "motion": "stretches As–O symmetrically"}, {"frequency_cm-1": 963, "symmetry": "A (∥ c)", "relative_intensity": 0, "raman_active": true, "kinetic_energy": "O 95%", "motion": "stretches As–O symmetrically"}, {"frequency_cm-1": 964, "symmetry": "E (⊥ c)", "relative_intensity": 1, "raman_active": true, "kinetic_energy": "O 95%", "motion": "stretches As–O"}, {"frequency_cm-1": 988, "symmetry": "A (∥ c)", "relative_intensity": 0, "raman_active": true, "kinetic_energy": "O 96%", "motion": "stretches As–O"}, {"frequency_cm-1": 1015, "symmetry": "A (∥ c)", "relative_intensity": 0, "raman_active": true, "kinetic_energy": "O 88%", "motion": "stretches As–O antisymmetrically"}, {"frequency_cm-1": 1038, "symmetry": "A (∥ c)", "relative_intensity": 0, "raman_active": true, "kinetic_energy": "O 90%", "motion": "stretches As–O antisymmetrically"}, {"frequency_cm-1": 1050, "symmetry": "A (∥ c)", "relative_intensity": 0, "raman_active": true, "kinetic_energy": "O 90%", "motion": "stretches As–O antisymmetrically"}]}, "structure": {"cell": {"a": 8.75, "c": 23.016}, "sites": [["Al", "3a", 0, 0, 0.0011], ["Nb", "3a", 0, 0, 0.2171], ["Nb", "3a", 0, 0, 0.4968], ["Nb", "3a", 0, 0, 0.7113], ["As", "9b", 0.0091, 0.735, 0.1013], ["As", "9b", 0.0161, 0.2951, 0.6078], ["O", "9b", 0.0208, 0.1943, 0.5457], ["O", "9b", 0.0692, 0.8537, 0.7556], ["O", "9b", 0.0882, 0.8837, 0.0491], ["O", "9b", 0.1579, 0.4773, 0.9317], ["O", "9b", 0.1548, 0.6665, 0.1128], ["O", "9b", 0.1608, 0.6834, 0.8323], ["O", "9b", 0.196, 0.4608, 0.3264], ["O", "9b", 0.2035, 0.0834, 0.9541]], "relaxed_in": "r²SCAN", "starting_structure": "a guess, made by putting other elements into another crystal's structure, and relaxing or resizing it with learned potentials"}, "ground_state": {"method": "r²SCAN", "program": "dft", "energy_above_hull_meV_per_atom": 0, "magnetic_order": "none"}, "notes_on_the_results": {"notes": ["The Born charges, as means over directions and each element's atoms, are 3.83 for Al, 7.15 for Nb, 4.45 for As and −2.17 for O. A line's dipole needn't follow from the mean Born charges, since their principal values run from 3.01 to 5.57 for As and from −5.44 to −0.92 for O."]}, "run_times": {"this_property": ["r²SCAN DFPT Γ-point phonons, permittivity and Born charges with their ground state (34 atoms, 25 k-points, further k-points of its own for the field's response): 65 s on 16 vCPUs (AMD EPYC)."]}}